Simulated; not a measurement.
{"series": "The ideal strength of D5₁₃ crystals in shear on (0 0 0 1) along [-1 2 -1 0]", "what_changes": "the crystal", "about": "These values are gathered from the members' own records, and the series may have further members that aren't given here. A pair of members is compared in the methods that have both. The methods disagree on it if two put it in opposite orders, each by more than any stated margin, and it's otherwise too close to tell if one is within that margin. Signs are counted likewise. A percentage is null where the mean size is within the margin. Agreement between methods doesn't show that they're right.", "quantities": [{"quantity": "the peak stress, in GPa", "methods_and_checks": ["The ideal strength is the first peak of the true stress against the engineering strain, along a path that keeps the cell's periodicity and the symmetry that the load leaves. It is an upper bound for a crystal with no defects, and real ones usually fail far below it. Each functional followed its own path in VASP 6.6.1 (a patched build). On the cases calculated so far, the main method missed its check against published measurements, most of them taken from abstracts or at second hand: a crystal's lowest limit in shear differed from the stress at an indenter's first pop-in by 38% (1.9 GPa) at the median of 22 crystals, and was the higher in 12, and the order was right in 83% of the pairs whose measurements differ by over 30%."], "members": [{"member": "D5₁₃ Ni2Al3", "r2SCAN": 15.6, "PBEsol": 14.3, "RPBE": 12.5}, {"member": "D5₁₃ Pd2Al3", "r2SCAN": 10.3, "PBEsol": 9.45, "RPBE": 7.99}], "agreement": {"margin": 0.2, "all methods": {"on_each_member's_sign": {"agree": 2, "disagree": 0}, "on_each_pair's_order": {"agree": 1, "disagree": 0}}, "PBEsol against r2SCAN": {"on_each_member's_sign": {"agree": 2, "disagree": 0}, "on_each_pair's_order": {"agree": 1, "disagree": 0}, "mean_difference": -1.08, "mean_absolute_difference_as_percent_of_the_mean_size": 8.3, "mean_absolute_difference_in_changes_between_members_as_percent_of_their_mean_size": 8.5}, "RPBE against r2SCAN": {"on_each_member's_sign": {"agree": 2, "disagree": 0}, "on_each_pair's_order": {"agree": 1, "disagree": 0}, "mean_difference": -2.71, "mean_absolute_difference_as_percent_of_the_mean_size": 20.9, "mean_absolute_difference_in_changes_between_members_as_percent_of_their_mean_size": 14.9}}}, {"quantity": "the strain at the peak, in per cent", "methods_and_checks": ["The ideal strength is the first peak of the true stress against the engineering strain, along a path that keeps the cell's periodicity and the symmetry that the load leaves. It is an upper bound for a crystal with no defects, and real ones usually fail far below it. Each functional followed its own path in VASP 6.6.1 (a patched build). On the cases calculated so far, the main method missed its check against published measurements, most of them taken from abstracts or at second hand: a crystal's lowest limit in shear differed from the stress at an indenter's first pop-in by 38% (1.9 GPa) at the median of 22 crystals, and was the higher in 12, and the order was right in 83% of the pairs whose measurements differ by over 30%."], "members": [{"member": "D5₁₃ Ni2Al3", "r2SCAN": 19.2, "PBEsol": 18.6, "RPBE": 18.4}, {"member": "D5₁₃ Pd2Al3", "r2SCAN": 17.5, "PBEsol": 17.5, "RPBE": 16.9}], "agreement": {"margin": 2.0, "all methods": {"on_each_member's_sign": {"agree": 2, "disagree": 0}, "on_each_pair's_order": {"agree": 0, "disagree": 0, "too_close_to_tell": 1}}, "PBEsol against r2SCAN": {"on_each_member's_sign": {"agree": 2, "disagree": 0}, "on_each_pair's_order": {"agree": 0, "disagree": 0, "too_close_to_tell": 1}, "mean_difference": -0.3, "mean_absolute_difference_as_percent_of_the_mean_size": 1.6, "mean_absolute_difference_in_changes_between_members_as_percent_of_their_mean_size": null}, "RPBE against r2SCAN": {"on_each_member's_sign": {"agree": 2, "disagree": 0}, "on_each_pair's_order": {"agree": 0, "disagree": 0, "too_close_to_tell": 1}, "mean_difference": -0.7, "mean_absolute_difference_as_percent_of_the_mean_size": 3.8, "mean_absolute_difference_in_changes_between_members_as_percent_of_their_mean_size": null}}}]}